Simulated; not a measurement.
{"film": "amorphous In–Ga oxide (In:Ga = 1:1)", "defect": "one F in place of an O", "series": "F atoms in place of O in amorphous In–Ga oxide (In:Ga = 1:1), from site to site", "method": "Plane-wave PAW DFT in our DFT code, at the one k-point (¼, ¼, ¼) and at the film's own fixed lattice. r²SCAN found the structures, with the middle of a smooth cutoff at 330 eV in the searches and then at 540 eV. HSE06, DD-PBE0 and HISS are single points at those structures, at 510 eV. DD-PBE0 has 1/ε∞ = 0.275 of exact exchange, by the film's calculated ε∞, and HISS is a double range-separated hybrid. An even number of electrons was relaxed without spin, and then tested for a lower magnetic state in r²SCAN, but not in the hybrids. \"HSE06, relaxed\" is no single point, but has each structure converged again in HSE06. At each charge DFT relaxed starting structures about the site. Where a first round of those gave a form of the wanted sort, with an even number of electrons, a learned potential proposed more. The lowest form of that sort was taken, which needn't be the lowest in the cell. Where hops were searched, it then settled, step by step, into any lower minimum that it reaches with its charge kept, either over less than 0.2 eV or, if that minimum is no hop away, by a way no higher than its lowest hop. The film wasn't annealed about it. At +1 it's the ion F⁻ at the chosen O's site, or within 2.5 Å of it. At −1, r²SCAN searched for a form that traps two further electrons on metals, of which one lies within 4.2 Å of that site or of the ion. Where there is none, or the level (+1/−1) lies over the conduction edge, it's a shallow donor as far as this search shows, and any such trap is at most metastable. Its starts had the ion at or beside its site, so that form and level are for an ion that has had no time to diffuse away. Parting into a neutral vacancy and a distant ion is often lower, and is estimated apart, where both were calculated. That adds the vacancy's formation energy to that of the added ion that is its cell's lowest in r²SCAN, with no interaction or barrier. Charge 0 wasn't searched, since all three traps of one electron that we tested gave it to the band in a larger cell. A hop moves the defect by over 1.5 Å, or changes which anions are bonded to each other. It keeps its charge all the way, and in r²SCAN has a barrier back of at least 0.15 eV. Ways on which the charge leaves for a band weren't aimed at, and don't count. A move of under 2.5 Å counts only if the ion both loses a metal and gains one. Changing places with an O was hardly searched. A hop may only cross the void that it's in, and leaving that can take several times as much, so the lowest doesn't show how mobile it is. Its hops were aimed at places between the film's atoms. Most leave its own site vacant, though an O may move in. Those by way of a second vacancy, which may be far lower, weren't searched. A hop's barrier is r²SCAN's highest saddle over the start, with no zero-point energy or correction for images. Where it has several, those within 0.1 eV of that one were tested too, and some lower ones, as where its prefactor is large. Its rate adds the waiting time over any of them that lengthens the wait by a quarter or more in some method. An untested one may still be the slowest. A rate is along that one way, and counts no time in any minimum but the start. A hop's end may fall further. A single hop may be undone, so these aren't the activation energies of diffusion. Climbing-image nudged elastic bands (NEBs) ran towards the likeliest neighbouring minima. A saddle was sought at each hump, and any that converged was relaxed down both sides, until saddles, or NEBs with no hump, joined the two ends, or a few rounds had run. The lowest hops found are given, with each sort of end in turn. Rates are from harmonic transition-state theory with quantum modes and no thermal expansion, times Skodje and Truhlar's tunnelling factor for a parabolic barrier. A prefactor is one saddle's rate divided by exp(−barrier/kT), so it includes the zero-point energy, which the barrier leaves out. Every method's rate has r²SCAN's prefactor, in which any other mode within 15 cm⁻¹ of zero counts as 15. The modes are the whole cell's, at the lower cutoff. Structures and charges are r²SCAN's. A way that was still unjoined after a few rounds of NEBs was dropped, unless those put it under every joined hop, in which case more were run. In, Ga and Zn count as bonded to O, F or N within 2.65, 2.35 and 2.5 Å, and to Cl within 0.35 more. Two anions are bonded within 2.1 Å, or 2.3 with Cl. A metal's count of O leaves out an added O₂. Its bond to O is broken or made if it passes that length by 0.15 Å on both sides.", "film's_making": "The film is modelled by 8 cubic, periodic and stoichiometric cells of 180 atoms, with no surface and no hydrogen of their own. A learned potential cooled each from a melt, at 10 K/ps from 1,900 to 700 K, at no pressure. r²SCAN relaxed the cells to zero pressure, though a cube keeps a shear stress of about 1 GPa, and aged them: it put a vacancy (neutral, and +2) or a proton at each O, or a hydride beside each metal atom, relaxed, undid that and relaxed again, and kept any form that was over 0.04 eV lower with no O–O or metal–metal bond. A wider search can still find lower ones. A sputtered or ALD film isn't made so, and its structure may differ.", "known_errors": "At 14 sites of seven such defects in two compositions, r²SCAN's search was repeated with about twice the starts and paths. Two, of F and Cl in an O's place, found lower starts and hadn't ended. Of the others' 14 lowest barriers, eight stayed within 0.05 eV, and six fell, by 3 to 23%, so a lower hop is often missed. Converged again in cells four times as large, in r²SCAN at the lower cutoff, 13 barriers moved by 0.06 eV (root mean square; 4% of their mean), and one of them by about 20%. Another, which moves 26 atoms, didn't converge there. At the same structures, 94 r²SCAN barriers, none of them O₂'s, differed in VASP by 0.05 eV (root mean square; 4% of their mean), and the oxide ion's by 9%. Against the RPA at the same structures, 131 barriers of F, Cl, N₂ and the oxide ion differed by 8% in r²SCAN, 4% in HSE06, 5% in DD-PBE0 and 14% in HISS (root mean squares, over their mean of 1.3 eV). These defects' prefactors weren't tested, and nor was the harmonic approximation.", "lab_check": "We know of no measured barrier or rate that is surely this defect's, so these values are unchecked.", "cell": {"atoms": "In36 Ga36 O108", "side_Å": 13.14, "film's_density_g/cm³": 6.02}, "site": "cell 1, site 140 (InGa2), an O that was chosen at random, apart from its cell's others", "charges": [{"charge": "+1", "start": {"it_is": "a fluoride ion", "its_anions": [{"atom": "F", "its_metals_(and_how_many_O_each_has)": "Ga at 1.85 Å (3 O), In at 2.12 Å (5 O)", "Bader_charge_e": -0.77}]}, "search": "18 relaxations at neighbouring places, 21 NEBs and 20 saddles, some of which may be the same", "hops": [{"hop": "F moves to another place", "its_move_Å": 3.45, "its_metals": {"kept": "Ga", "lost": "In", "gained": "In"}, "from_its_site_at_the_start_and_the_end_Å": [0.2, 3.6], "an_O_ends_within_1_Å_of_where_it_was": false, "saddles_on_the_way": 3, "film's_change": {"furthest_move": "F by 3.45 Å", "move_over_0.5_Å": "1 F, 8 O, 4 Ga and 2 In", "bonds_broken": "4 In–O and 5 Ga–O", "bonds_made": "3 In–O and 5 Ga–O"}, "saddle": {"its_unstable_mode_moves_most": "F", "its_anions": [{"atom": "F", "its_metals_(and_how_many_O_each_has)": "Ga at 1.96 Å (4 O), In at 2.46 Å (6 O)", "Bader_charge_e": -0.82}], "atoms_within_3.5_Å_of_the_moving_F_xyz": "F 0.00 0.00 0.00; Ga -0.89 0.73 1.59; O -0.35 2.33 0.69; In 0.10 1.90 -1.56; O 0.43 -2.34 -0.68; Ga 0.72 -1.08 -2.11; Ga -1.16 -2.23 0.38; O -1.74 -0.96 1.60; O -0.83 0.14 -2.48; O 1.65 0.61 -1.96; O 0.61 0.53 2.64; In 2.07 1.53 1.49", "imaginary_wavenumber_cm⁻¹": 86}, "end": {"it_is": "a fluoride ion", "its_anions": [{"atom": "F", "its_metals_(and_how_many_O_each_has)": "Ga at 2.03 Å (4 O), In at 2.07 Å (4 O)", "Bader_charge_e": -0.76}]}, "end_over_the_start_eV": {"r²SCAN": 0.83, "HSE06": 0.99, "DD-PBE0": 1.04, "HISS": 1.31, "HSE06, relaxed": 0.98}, "barrier_eV": {"r²SCAN": 2.04, "HSE06": 2.12, "DD-PBE0": 2.18, "HISS": 2.48, "HSE06, relaxed": 2.1}, "barrier's_range_across_methods": {"eV": 0.44, "percent_of_their_mean": 20}, "zero-point_change_eV": -0.06, "rates": {"100 °C": {"prefactor_THz": 100.0, "log10_of_the_rate_per_second": {"r²SCAN": -13.5, "HSE06": -14.7, "DD-PBE0": -15.4, "HISS": -19.4, "HSE06, relaxed": -14.3}, "range_in_decades": 5.9}, "250 °C": {"prefactor_THz": 83.0, "log10_of_the_rate_per_second": {"r²SCAN": -5.7, "HSE06": -6.5, "DD-PBE0": -7.1, "HISS": -9.9, "HSE06, relaxed": -6.3}, "range_in_decades": 4.2}, "400 °C": {"prefactor_THz": 75.0, "log10_of_the_rate_per_second": {"r²SCAN": -1.4, "HSE06": -2.0, "DD-PBE0": -2.4, "HISS": -4.7, "HSE06, relaxed": -1.8}, "range_in_decades": 3.3}}, "notes": ["Much of the cell rearranges on the way, so its barrier and prefactor may depend strongly on the cell's size."]}], "barriers_of_the_other_hops_that_were_found,_in_r²SCAN_at_the_lower_cutoff_eV": [2.39, 2.51, 2.51, 2.68, 3.49]}], "note_on_the_runs": "A run of rough relaxations has up to four, with the time of all and the steps of the longest.", "run_times": ["rough r²SCAN relaxations of a search, in our DFT code, 5 runs (180 atoms): 559 to 1,117 s each on 4 vCPUs (AMD EPYC, Intel Xeon).", "rough r²SCAN bands, with their saddles and descents, in our DFT code, 21 runs (180 atoms): 530 to 7,627 s each on 4 vCPUs (AMD EPYC, Intel Xeon).", "r²SCAN saddle search and single point, in our DFT code (180 atoms): 264 s on 8 vCPUs (AMD EPYC).", "single points in HSE06, DD-PBE0, HISS, with the search for lower states, in our DFT code, 2 runs (180 atoms): 703 to 1,049 s each on 16 vCPUs (AMD EPYC, Intel Xeon).", "HSE06 saddle search and single point, in our DFT code (180 atoms): 1,383 s on 16 vCPUs (Intel Xeon).", "r²SCAN relaxation and single point, in our DFT code (180 atoms): 216 s on 8 vCPUs (AMD EPYC).", "HSE06 relaxation and single point, in our DFT code (180 atoms): 569 s on 16 vCPUs (AMD EPYC).", "the whole cell's rough r²SCAN force constants, by finite differences, in our DFT code, 2 runs (180 atoms): 16,866 to 34,115 s each on 4 vCPUs (AMD EPYC, Intel Xeon).", "the whole cell's rough r²SCAN force constants, by finite differences, in our DFT code (180 atoms): 273 s on one H100.", "single points in r²SCAN, HSE06, DD-PBE0, HISS, with the search for lower states, in our DFT code, 2 runs (180 atoms): 44 to 72 s each on one H100."]}